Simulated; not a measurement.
{"formula": "FrCeCdSe3", "space_group": "Cmcm", "property": "magnetic ordering temperature, exchange couplings and magnons", "method": {"name": "r²SCAN+rVV10 fit to collinear orders' energies, with a classical Monte Carlo", "program": "The DFT code and UppASD 6.0.2", "known_error": "Our tests had too few crystals with such spins to give its error."}, "notes": ["The couplings are from the energies of collinear orders, with the relaxed crystal held. 12 runs were made, in cells of up to 24 atoms. The k-meshes have 12 to 24 points.", "The Curie–Weiss temperature is much rougher than an ordering temperature, and can have the wrong sign where couplings compete.", "With the same couplings, quantum spins S would have mean-field and Curie–Weiss temperatures (S + 1)/S times as large as these classical ones.", "The remaining notes are on the crystal's structure and ground state.", "Nearly all the compounds of Fr from which the hull is built are copies of like elements' compounds, so a missing competing phase is likelier than usual.", "r²SCAN leaves the 4f electron of trivalent Ce at the Fermi level, which can make an insulator a metal. A partly filled 4f shell has several states in r²SCAN, and a calculation can end in one that is up to 0.1 eV per atom above the lowest.", "r²SCAN+rVV10 can choose the wrong magnetic order, or give one to a crystal that really has none."], "caution": "Some of these results are doubtful; see the notes after them.", "values": {"neel_temperature_K": null}, "structure": {"cell": {"a": 4.401, "b": 16.034, "c": 11.435}, "sites": [["Fr", "4c", 0, 0.258, 0.25], ["Ce", "4a", 0, 0, 0], ["Cd", "4c", 0, 0.5408, 0.25], ["Se", "4c", 0, 0.9421, 0.25], ["Se", "8f", 0, 0.3786, 0.5518]], "relaxed_in": "r²SCAN+rVV10", "starting_structure": "a guess, made by putting other elements into another crystal's structure, with its cell estimated from like compounds, by learned potentials and a fit to DFT's volumes"}, "ground_state": {"method": "r²SCAN+rVV10", "program": "dft", "energy_above_hull_meV_per_atom": 0, "magnetic_order": "antiferromagnetic"}, "notes_on_the_results": {"notes": ["Because of the f moments of Ce, none of the figures below is given as a value.", "They are fitted to E = −Σ J e·e over pairs of unit vectors, so a positive J favours parallel spins. There are 4 couplings, out to 8.3 Å, which take in those of longer bonds. Of the couplings, 1 is too small to tell from none, and taken as none. The model lacks a coupling between spins two steps apart along a row of neighbours, at 8.8 Å, which no order in a merely doubled cell can show. The fit misses the energies by 0.01 meV per spin, where those energies span 1.1 meV per spin. The spins are Ce 1.0 μB, by the orders' net moments. Spin–orbit coupling is left out, and the functional describes the f moments of Ce badly, so what follows may be far from the truth.", "The chief couplings in meV, each with the first atom's number of such neighbours and how their spins lie: Ce–Ce −0.31 (2 at 4.40 Å, opposed), −0.24 (2 at 5.72 Å, opposed), −0.01 (4 at 8.31 Å, half opposed).", "All of one atom's couplings add up to: Ce +1.11 meV. In such a sum each counts as positive where it favours this order. In the model, parallel spins lie 1.1 meV per spin above this order, with the structure held.", "In the model this order is stable against every small turn, so no spiral, canting or other order lies lower. But the coupling that the model lacks, two steps along a row, can turn such an order into a spiral, and usually lowers the ordering temperature. So a spiral isn't ruled out for the crystal.", "In a classical Monte Carlo (UppASD) it orders at 1.6 K, against 4.3 K in mean field. In one direction its order has next to no stiffness, since its layers or chains are hardly coupled or since couplings cancel, and a lone layer or chain of such spins never quite orders. So the Monte Carlo's figure is only an estimate: the temperature at which the order spreads across the finite sample that was simulated, or across one of its layers. Whether and where the real crystal orders would depend on its anisotropy and on quantum fluctuations, which are left out. The Curie–Weiss temperature is −4.4 K for these classical spins.", "Magnons, by UppASD's linear spin-wave theory without anisotropy: their band is 2.2 meV wide, and long waves travel at 1.3 km/s in the fastest direction. The long waves' speed in the slowest direction couldn't be settled.", "The remaining notes are on the crystal's structure and ground state.", "Beside the open 4f shell of trivalent Ce, the gap in r²SCAN+rVV10 usually opens at the 4f levels, and one of this size was typically a third of HSE06's in our tests."]}, "run_times": {"this_property": ["r²SCAN+rVV10 single point, 10 runs (24 atoms, spin-polarised): from 41 s (12 k-points) to 2.4 min (15 k-points) on 16 vCPUs, summing to 13 min.", "r²SCAN+rVV10 single point, 2 runs (12 atoms, 24 k-points, spin-polarised): 97 s to 2.1 min each on 4 vCPUs (Intel Xeon).", "UppASD, classical Heisenberg Monte Carlo temperature scan with the model's ground state and spin waves (4 spins and 16 couplings per cell, supercells of some thousands of spins): 35 s on 16 vCPUs (AMD EPYC).", "Together these used 4.0 vCPU-hours."]}}